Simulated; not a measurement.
{"series": "On GaF₃(01-12) at its fivefold site, one Ga atom takes one CO after another", "what_changes": "their number", "about": "These values are gathered from the members' own records, and the series may have further members that aren't given here. A pair of members is compared in the methods that have both. The methods disagree on it if two put it in opposite orders, each by more than any stated margin, and it's otherwise too close to tell if one is within that margin. Signs are counted likewise. A percentage is null where the mean size is within the margin. Agreement between methods doesn't show that they're right.", "quantities": [{"quantity": "the energy to take up the last ligand, in eV", "methods_and_checks": ["A model of a step in thermal atomic layer etching. Materials and reagents are varied systematically, so this pair needn't be a known or workable etch. Each value is the energy of its equation's right side less the left, so a large positive one is a very unfavourable step. What isn't in square brackets is a gas. Each gas is the one written molecule, though some would condense or form dimers, as those of Al and Ga do strongly. Plane-wave PAW DFT, with no zero-point terms. Learned potentials proposed the structures, r²SCAN+rVV10 converged them, and any other method is a single point on those. RPBE has no dispersion term, so can put a state that dispersion binds, as it does a large adsorbed molecule, far too high. This sort of step hasn't been checked against measurements on surfaces. With two or more ligands on the atom, one search alone can miss a far lower form. "], "members": [{"member": "1", "note": "[surface] + CO → [Ga with 1 CO].", "r²SCAN+rVV10": -1.0, "HSE06-D3(BJ)": -0.84, "rev-vdW-DF2": -0.82, "RPBE": -0.33, "ωB97M-V": -0.87}, {"member": "2", "note": "[Ga with 1 CO] + CO → [Ga with 2 CO]. In r²SCAN+rVV10 the last CO's uptake costs energy. Only forms that hold it on this Ga atom were counted, so that state may be a forced one, whose energy includes the cost of opening the site, or a lower form was missed. The bonds that tie the atom to the surface fall from 5 to 4. By a learned potential, the surface with 2 CO on its Ga atom is metastable by about 1.9 eV.", "r²SCAN+rVV10": 1.01, "HSE06-D3(BJ)": 1.29, "rev-vdW-DF2": 1.08, "ωB97M-V": 1.22}]}, {"quantity": "the energy for the atom to leave with its ligands, in eV", "methods_and_checks": ["A model of a step in thermal atomic layer etching. Materials and reagents are varied systematically, so this pair needn't be a known or workable etch. Each value is the energy of its equation's right side less the left, so a large positive one is a very unfavourable step. What isn't in square brackets is a gas. Each gas is the one written molecule, though some would condense or form dimers, as those of Al and Ga do strongly. Plane-wave PAW DFT, with no zero-point terms. Learned potentials proposed the structures, r²SCAN+rVV10 converged them, and any other method is a single point on those. RPBE has no dispersion term, so can put a state that dispersion binds, as it does a large adsorbed molecule, far too high. This sort of step hasn't been checked against measurements on surfaces. With two or more ligands on the atom, one search alone can miss a far lower form. "], "members": [{"member": "1", "note": "[Ga with 1 CO] → [vacancy] + GaF₃(CO). In r²SCAN+rVV10 the vacancy can heal by 1.1 eV.", "r²SCAN+rVV10": 5.14, "HSE06-D3(BJ)": 4.53, "rev-vdW-DF2": 4.07, "RPBE": 2.28, "ωB97M-V": 4.9}, {"member": "2", "note": "[Ga with 2 CO] → [vacancy] + GaF₃(CO)₂. In r²SCAN+rVV10 the last CO's uptake costs energy. Only forms that hold it on this Ga atom were counted, so that state may be a forced one, whose energy includes the cost of opening the site, or a lower form was missed. The bonds that tie the atom to the surface fall from 5 to 4. By a learned potential, the surface with 2 CO on its Ga atom is metastable by about 1.9 eV. In r²SCAN+rVV10 the vacancy can heal by 1.1 eV.", "r²SCAN+rVV10": 3.73, "HSE06-D3(BJ)": 2.9, "rev-vdW-DF2": 2.69, "ωB97M-V": 3.35}]}, {"quantity": "the energy of the whole removal from this site, in eV", "methods_and_checks": ["A model of a step in thermal atomic layer etching. Materials and reagents are varied systematically, so this pair needn't be a known or workable etch. Each value is the energy of its equation's right side less the left, so a large positive one is a very unfavourable step. What isn't in square brackets is a gas. Each gas is the one written molecule, though some would condense or form dimers, as those of Al and Ga do strongly. Plane-wave PAW DFT, with no zero-point terms. Learned potentials proposed the structures, r²SCAN+rVV10 converged them, and any other method is a single point on those. RPBE has no dispersion term, so can put a state that dispersion binds, as it does a large adsorbed molecule, far too high. This sort of step hasn't been checked against measurements on surfaces. With two or more ligands on the atom, one search alone can miss a far lower form. "], "members": [{"member": "1", "note": "[surface] + CO → [vacancy] + GaF₃(CO). In r²SCAN+rVV10 the vacancy can heal by 1.1 eV.", "r²SCAN+rVV10": 4.14, "HSE06-D3(BJ)": 3.68, "rev-vdW-DF2": 3.24, "RPBE": 1.94, "ωB97M-V": 4.04}, {"member": "2", "note": "[surface] + 2 CO → [vacancy] + GaF₃(CO)₂. In r²SCAN+rVV10 the vacancy can heal by 1.1 eV.", "r²SCAN+rVV10": 3.75, "HSE06-D3(BJ)": 3.35, "rev-vdW-DF2": 2.94, "RPBE": 1.8, "ωB97M-V": 3.71}], "agreement": {"margin": 0.03, "all methods but RPBE": {"on_each_member's_sign": {"agree": 2, "disagree": 0}, "on_each_pair's_order": {"agree": 1, "disagree": 0}}, "all methods": {"on_each_member's_sign": {"agree": 2, "disagree": 0}, "on_each_pair's_order": {"agree": 1, "disagree": 0}}, "HSE06-D3(BJ) against r²SCAN+rVV10": {"on_each_member's_sign": {"agree": 2, "disagree": 0}, "on_each_pair's_order": {"agree": 1, "disagree": 0}, "mean_difference": -0.43, "mean_absolute_difference_as_percent_of_the_mean_size": 10.9, "mean_absolute_difference_in_changes_between_members_as_percent_of_their_mean_size": 15.4}, "rev-vdW-DF2 against r²SCAN+rVV10": {"on_each_member's_sign": {"agree": 2, "disagree": 0}, "on_each_pair's_order": {"agree": 1, "disagree": 0}, "mean_difference": -0.855, "mean_absolute_difference_as_percent_of_the_mean_size": 21.7, "mean_absolute_difference_in_changes_between_members_as_percent_of_their_mean_size": 23.1}, "ωB97M-V against r²SCAN+rVV10": {"on_each_member's_sign": {"agree": 2, "disagree": 0}, "on_each_pair's_order": {"agree": 1, "disagree": 0}, "mean_difference": -0.07, "mean_absolute_difference_as_percent_of_the_mean_size": 1.8, "mean_absolute_difference_in_changes_between_members_as_percent_of_their_mean_size": 15.4}, "RPBE against r²SCAN+rVV10": {"on_each_member's_sign": {"agree": 2, "disagree": 0}, "on_each_pair's_order": {"agree": 1, "disagree": 0}, "mean_difference": -2.07, "mean_absolute_difference_as_percent_of_the_mean_size": 52.6, "mean_absolute_difference_in_changes_between_members_as_percent_of_their_mean_size": 64.1}}}, {"quantity": "the energy of the whole removal from the bulk crystal, in eV", "methods_and_checks": ["A model of a step in thermal atomic layer etching. Materials and reagents are varied systematically, so this pair needn't be a known or workable etch. Each value is the energy of its equation's right side less the left, so a large positive one is a very unfavourable step. What isn't in square brackets is a gas. Each gas is the one written molecule, though some would condense or form dimers, as those of Al and Ga do strongly. Plane-wave PAW DFT, with no zero-point terms. Learned potentials proposed the structures, r²SCAN+rVV10 converged them, and any other method is a single point on those. RPBE has no dispersion term, so can put a state that dispersion binds, as it does a large adsorbed molecule, far too high. This sort of step hasn't been checked against measurements on surfaces. With two or more ligands on the atom, one search alone can miss a far lower form. "], "members": [{"member": "1", "note": "[Ga's share of the crystal] + CO → GaF₃(CO).", "r²SCAN+rVV10": 2.31, "HSE06-D3(BJ)": 1.98, "rev-vdW-DF2": 1.72, "RPBE": 0.8, "ωB97M-V": 2.24}, {"member": "2", "note": "[Ga's share of the crystal] + 2 CO → GaF₃(CO)₂.", "r²SCAN+rVV10": 1.92, "HSE06-D3(BJ)": 1.65, "rev-vdW-DF2": 1.43, "RPBE": 0.65, "ωB97M-V": 1.92}], "agreement": {"margin": 0.03, "all methods but RPBE": {"on_each_member's_sign": {"agree": 2, "disagree": 0}, "on_each_pair's_order": {"agree": 1, "disagree": 0}}, "all methods": {"on_each_member's_sign": {"agree": 2, "disagree": 0}, "on_each_pair's_order": {"agree": 1, "disagree": 0}}, "HSE06-D3(BJ) against r²SCAN+rVV10": {"on_each_member's_sign": {"agree": 2, "disagree": 0}, "on_each_pair's_order": {"agree": 1, "disagree": 0}, "mean_difference": -0.3, "mean_absolute_difference_as_percent_of_the_mean_size": 14.2, "mean_absolute_difference_in_changes_between_members_as_percent_of_their_mean_size": 15.4}, "rev-vdW-DF2 against r²SCAN+rVV10": {"on_each_member's_sign": {"agree": 2, "disagree": 0}, "on_each_pair's_order": {"agree": 1, "disagree": 0}, "mean_difference": -0.54, "mean_absolute_difference_as_percent_of_the_mean_size": 25.5, "mean_absolute_difference_in_changes_between_members_as_percent_of_their_mean_size": 25.6}, "ωB97M-V against r²SCAN+rVV10": {"on_each_member's_sign": {"agree": 2, "disagree": 0}, "on_each_pair's_order": {"agree": 1, "disagree": 0}, "mean_difference": -0.035, "mean_absolute_difference_as_percent_of_the_mean_size": 1.7, "mean_absolute_difference_in_changes_between_members_as_percent_of_their_mean_size": 17.9}, "RPBE against r²SCAN+rVV10": {"on_each_member's_sign": {"agree": 2, "disagree": 0}, "on_each_pair's_order": {"agree": 1, "disagree": 0}, "mean_difference": -1.39, "mean_absolute_difference_as_percent_of_the_mean_size": 65.7, "mean_absolute_difference_in_changes_between_members_as_percent_of_their_mean_size": 61.5}}}]}